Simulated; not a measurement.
{"series": "The cleavage of diamond-cubic crystals on (1 1 1), with H between sites, 1 in 1 cell", "what_changes": "the crystal", "about": "These values are gathered from the members' own records, and the series may have further members that aren't given here. A pair of members is compared in the methods that have both. The methods disagree on it if two put it in opposite orders, each by more than any stated margin, and it's otherwise too close to tell if one is within that margin. Signs are counted likewise. A percentage is null where the mean size is within the margin. Agreement between methods doesn't show that they're right.", "quantities": [{"quantity": "the change in the relaxed work of separation, in eV for each guest", "methods_and_checks": ["The work of separation is the energy to part the crystal at a cut, per unit area, and so is the sum of the two new faces' energies. The rigid one moves the two sides apart with no atom relaxed, and the traction is its slope with the opening. The relaxed work's change for each guest is the guest's energy on the new face less that in the crystal, which is the segregation energy in Rice and Wang's theory of embrittlement. A negative one weakens the crystal. The number of guests is fixed, as in a fast fracture, and every cell is neutral. r²SCAN relaxed a member in VASP 6.6.1 (a patched build), and any other functional is a single point on its structures, strained to its own lattice but for HSE06 and r²SCAN+rVV10. Values of this sort haven't been checked against measurements."], "members": [{"member": "C", "note": "Up to an opening of 0.9 Å the work of r²SCAN's tractions is 0.07 J/m², but its energy rose by 0.05. The two should agree, unless the state changes between the points. The guests by themselves part the crystal by 2.2 Å, so the work is only what is left of it. A work under about 0.02 J/m², or a traction under about 0.5 GPa, is within its error of zero.", "r2SCAN": -3.33, "PBEsol": -3.79, "r2SCAN+rVV10": -3.46, "HSE06": -3.61}, {"member": "Si", "note": "The parted crystal is nearly as low as the guests' form in the crystal, or lower. So that form is probably only metastable, and a crack with the guests on its faces, which wasn't searched, may lie lower.", "r2SCAN": -2.45, "PBEsol": -2.27, "r2SCAN+rVV10": -2.48, "HSE06": -2.61}, {"member": "Ge", "note": "Up to an opening of 0.9 Å the work of r²SCAN's tractions is 0.41 J/m², but its energy rose by 0.39. The two should agree, unless the state changes between the points. The parted crystal is nearly as low as the guests' form in the crystal, or lower. So that form is probably only metastable, and a crack with the guests on its faces, which wasn't searched, may lie lower.", "r2SCAN": -1.97, "PBEsol": -1.78, "r2SCAN+rVV10": -2.03, "HSE06": -2.13}], "agreement": {"margin": 0.03, "all methods": {"on_each_member's_sign": {"agree": 3, "disagree": 0}, "on_each_pair's_order": {"agree": 3, "disagree": 0}}, "PBEsol against r2SCAN": {"on_each_member's_sign": {"agree": 3, "disagree": 0}, "on_each_pair's_order": {"agree": 3, "disagree": 0}, "mean_difference": -0.03, "mean_absolute_difference_as_percent_of_the_mean_size": 10.7, "mean_absolute_difference_in_changes_between_members_as_percent_of_their_mean_size": 47.8}, "r2SCAN+rVV10 against r2SCAN": {"on_each_member's_sign": {"agree": 3, "disagree": 0}, "on_each_pair's_order": {"agree": 3, "disagree": 0}, "mean_difference": -0.0733, "mean_absolute_difference_as_percent_of_the_mean_size": 2.8, "mean_absolute_difference_in_changes_between_members_as_percent_of_their_mean_size": 7.4}, "HSE06 against r2SCAN": {"on_each_member's_sign": {"agree": 3, "disagree": 0}, "on_each_pair's_order": {"agree": 3, "disagree": 0}, "mean_difference": -0.2, "mean_absolute_difference_as_percent_of_the_mean_size": 7.7, "mean_absolute_difference_in_changes_between_members_as_percent_of_their_mean_size": 8.8}}}, {"quantity": "the change in the peak of the rigid traction, in per cent", "methods_and_checks": ["The work of separation is the energy to part the crystal at a cut, per unit area, and so is the sum of the two new faces' energies. The rigid one moves the two sides apart with no atom relaxed, and the traction is its slope with the opening. The relaxed work's change for each guest is the guest's energy on the new face less that in the crystal, which is the segregation energy in Rice and Wang's theory of embrittlement. A negative one weakens the crystal. The number of guests is fixed, as in a fast fracture, and every cell is neutral. r²SCAN relaxed a member in VASP 6.6.1 (a patched build), and any other functional is a single point on its structures, strained to its own lattice but for HSE06 and r²SCAN+rVV10. Values of this sort haven't been checked against measurements."], "members": [{"member": "C", "note": "Up to an opening of 0.9 Å the work of r²SCAN's tractions is 0.07 J/m², but its energy rose by 0.05. The two should agree, unless the state changes between the points. The guests by themselves part the crystal by 2.2 Å, so the work is only what is left of it. A work under about 0.02 J/m², or a traction under about 0.5 GPa, is within its error of zero.", "r2SCAN": -99.1, "PBEsol": -99.2, "r2SCAN+rVV10": -98.0}, {"member": "Si", "note": "The parted crystal is nearly as low as the guests' form in the crystal, or lower. So that form is probably only metastable, and a crack with the guests on its faces, which wasn't searched, may lie lower.", "r2SCAN": -67.9, "PBEsol": -64.7, "r2SCAN+rVV10": -66.0}, {"member": "Ge", "note": "Up to an opening of 0.9 Å the work of r²SCAN's tractions is 0.41 J/m², but its energy rose by 0.39. The two should agree, unless the state changes between the points. The parted crystal is nearly as low as the guests' form in the crystal, or lower. So that form is probably only metastable, and a crack with the guests on its faces, which wasn't searched, may lie lower.", "r2SCAN": -64.7, "PBEsol": -57.2, "r2SCAN+rVV10": -61.2}], "agreement": {"margin": 1.0, "all methods": {"on_each_member's_sign": {"agree": 3, "disagree": 0}, "on_each_pair's_order": {"agree": 3, "disagree": 0}}, "PBEsol against r2SCAN": {"on_each_member's_sign": {"agree": 3, "disagree": 0}, "on_each_pair's_order": {"agree": 3, "disagree": 0}, "mean_difference": 3.53, "mean_absolute_difference_as_percent_of_the_mean_size": 4.7, "mean_absolute_difference_in_changes_between_members_as_percent_of_their_mean_size": 22.1}, "r2SCAN+rVV10 against r2SCAN": {"on_each_member's_sign": {"agree": 3, "disagree": 0}, "on_each_pair's_order": {"agree": 3, "disagree": 0}, "mean_difference": 2.17, "mean_absolute_difference_as_percent_of_the_mean_size": 2.8, "mean_absolute_difference_in_changes_between_members_as_percent_of_their_mean_size": 7.0}}}]}